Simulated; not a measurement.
{"material": "amorphous Ge₃₈Si₁₆S₂₉.₄Te₁₆.₆", "family": "chalcogenide glasses", "design": {"Ge": 38, "As": 0, "Sb": 0, "Si": 16, "Ga": 0, "chalcogens": {"S": 64, "Te": 36}}, "nominal_atomic_percent": {"Ge": 38, "Si": 16, "S": 29.44, "Te": 16.56}, "method": "One small cell of this glass, which a learned potential quenched from the melt. r²SCAN-D3 in the DFT code relaxed the atoms without spin, in a cell whose volume the potential had set, and HSE06 was run on the result. A gap lies between a cell's highest filled and lowest empty levels at Γ. The gap without tail states leaves about four orbitals per hundred atoms out of each band. The formation energy is from the elements' crystals, with no correction. The quench is many orders of magnitude faster than any real melt's, and the glass has no hydrogen or pores, so a deposited film may be denser or lighter. This composition may crystallise or unmix when it is really melted. In tests r²SCAN-D3 lowered the potential's resting cells by 20 to 75 meV/atom, so the potential's structures are approximate.", "check_against_measurements": "None of these values has been checked against measurements.", "atoms_in_the_cell": {"Ge": 30, "S": 23, "Si": 13, "Te": 13}, "shows_crystalline_order": false, "formation_energy_ev_per_atom": -0.125, "r2scan_gap_ev": 0.663, "r2scan_gap_without_tail_states_ev": 1.298, "hse06_gap_ev": 0.918, "hse06_gap_without_tail_states_ev": 1.667, "relaxation": {"converged": true, "steps": 17, "energy_change_ev": -2.352, "largest_force_left_ev_per_angstrom": 0.039}, "structure_from_the_learned_potential": {"cubic_cell_side_angstrom": 13.135, "positions_angstrom": {"Ge": [[0.916, 10.398, 3.746], [3.069, 8.947, 3.742], [3.663, 9.16, 8.587], [0.649, 8.896, 6.294], [0.022, 11.803, 11.676], [1.329, 9.804, 8.559], [4.087, 8.31, 10.831], [3.839, 3.797, 12.141], [2.047, 8.129, 12.212], [0.872, 0.36, 10.13], [1.441, 12.233, 8.08], [7.502, 6.323, 5.661], [11.414, 4.312, 0.324], [11.132, 4.904, 2.794], [10.92, 7.168, 3.788], [0.341, 4.459, 3.376], [3.963, 12.824, 12.389], [7.493, 10.093, 4.098], [8.496, 7.852, 3.905], [1.703, 5.477, 1.577], [5.052, 10.216, 4.762], [4.152, 5.14, 8.251], [0.582, 1.92, 3.145], [4.168, 7.288, 7.11], [4.979, 10.768, 7.276], [10.953, 0.562, 7.771], [10.282, 10.409, 0.637], [2.262, 7.877, 1.597], [7.069, 11.256, 8.757], [1.025, 5.487, 5.566]], "S": [[6.325, 7.925, 6.808], [9.597, 3.417, 5.973], [5.66, 0.852, 0.427], [4.134, 2.423, 5.211], [5.688, 11.689, 10.829], [7.211, 0.437, 8.456], [9.499, 11.938, 12.053], [5.1, 9.835, 0.742], [5.659, 5.377, 4.558], [11.312, 12.077, 1.901], [3.748, 12.762, 7.309], [10.789, 11.514, 8.692], [5.928, 3.83, 7.801], [1.662, 11.561, 1.74], [7.478, 2.497, 10.99], [11.471, 1.393, 3.798], [7.011, 4.032, 0.657], [8.252, 2.258, 3.275], [0.372, 1.438, 0.838], [7.506, 7.291, 1.919], [8.084, 10.818, 1.909], [7.59, 8.868, 12.012], [10.115, 2.367, 0.219]], "Si": [[13.118, 12.481, 0.856], [7.178, 0.424, 6.339], [7.771, 2.46, 5.338], [2.442, 7.454, 5.471], [10.996, 11.264, 10.777], [0.609, 9.585, 10.907], [4.904, 0.486, 5.664], [10.168, 3.027, 3.909], [8.606, 3.533, 12.492], [7.133, 9.138, 0.963], [5.802, 3.638, 5.712], [5.97, 2.658, 12.52], [5.67, 9.79, 11.793]], "Te": [[11.362, 8.714, 10.824], [4.57, 12.455, 3.512], [11.912, 6.915, 6.312], [12.142, 2.059, 9.726], [5.096, 5.844, 10.674], [12.761, 8.48, 2.232], [3.181, 1.637, 10.57], [1.082, 5.635, 12.084], [1.764, 4.156, 7.754], [9.797, 5.631, 11.863], [13.099, 13.017, 6.189], [8.819, 11.771, 5.597], [3.567, 3.746, 1.705]]}}, "structure_relaxed_by_dft": {"cubic_cell_side_angstrom": 13.135, "positions_angstrom": {"Ge": [[0.873, 10.423, 4.226], [2.936, 8.894, 3.784], [3.633, 8.911, 8.662], [0.583, 8.772, 6.319], [0.293, 12.036, 11.495], [1.294, 9.609, 8.566], [3.963, 8.065, 10.965], [3.771, 3.984, 12.322], [1.777, 8.06, 12.241], [1.186, 0.425, 9.795], [1.693, 11.989, 7.923], [7.606, 6.055, 5.994], [11.18, 4.932, 0.308], [11.277, 4.848, 2.843], [10.847, 7.129, 3.786], [0.483, 4.233, 3.267], [3.646, 13.041, 12.402], [7.291, 9.792, 4.21], [8.308, 7.555, 4.032], [1.648, 5.735, 1.766], [4.886, 10.102, 4.815], [4.165, 5.032, 8.222], [0.945, 1.726, 3.017], [4.211, 7.164, 7.093], [5.169, 10.456, 7.411], [11.243, 0.127, 7.172], [9.835, 11.215, 13.051], [1.643, 8.193, 1.704], [7.561, 10.958, 8.391], [1.05, 5.352, 5.478]], "S": [[6.336, 7.839, 6.93], [9.759, 3.3, 6.002], [5.468, 0.841, 0.393], [4.262, 2.269, 5.242], [4.799, 11.426, 10.918], [7.453, 0.157, 8.545], [9.644, 12.69, 11.203], [4.834, 9.707, 1.027], [5.788, 5.256, 4.718], [11.184, 12.364, 1.384], [4.002, 12.524, 7.587], [11.324, 11.208, 8.364], [5.956, 3.689, 7.925], [1.353, 11.541, 1.966], [7.413, 2.643, 11.076], [11.819, 1.398, 3.845], [7.145, 3.83, 0.932], [8.455, 1.922, 3.364], [0.606, 1.604, 0.676], [7.35, 7.264, 1.977], [7.912, 10.725, 2.221], [7.345, 9.201, 12.171], [10.471, 2.804, 12.973]], "Si": [[0.033, 12.68, 0.706], [7.233, 0.304, 6.461], [7.961, 2.286, 5.408], [2.421, 7.346, 5.515], [11.28, 11.681, 10.425], [0.561, 9.685, 10.94], [4.933, 0.309, 5.783], [10.318, 2.855, 3.934], [8.585, 3.706, 12.492], [6.933, 9.185, 1.144], [5.957, 3.468, 5.798], [5.915, 2.724, 12.68], [5.268, 9.744, 12.055]], "Te": [[11.241, 9.211, 11.405], [4.435, 12.364, 3.644], [11.915, 6.736, 6.241], [12.3, 1.818, 8.999], [5.092, 5.733, 10.671], [12.278, 9.021, 2.536], [3.401, 1.678, 10.313], [0.655, 5.483, 12.403], [1.74, 4.09, 7.731], [9.356, 6.048, 11.975], [0.587, 12.769, 5.735], [8.642, 11.385, 5.776], [4.149, 5.441, 1.482]]}}, "run_times": ["a learned potential's quench at 0.5 K/ps in LAMMPS, 4 melts to a run, 4 runs (399 to 401 atoms): 5,404 to 6,785 s each on 4 vCPUs (AMD EPYC).", "a learned potential's quench of 6 small cells in LAMMPS (79 atoms): 257 s on 4 vCPUs (AMD EPYC).", "r²SCAN-D3 relaxation, 6 runs (79 to 82 atoms): 77 to 133 s each on 16 vCPUs (AMD EPYC, Intel Xeon).", "r²SCAN-D3 single point, 6 runs (79 to 82 atoms): 7 to 10 s each on 16 vCPUs (AMD EPYC, Intel Xeon).", "HSE06 single point, 6 runs (79 to 82 atoms): 18 to 33 s each on 16 vCPUs (AMD EPYC, Intel Xeon)."]}